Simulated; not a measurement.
{"material": "P6₃/mmc Hf₂S(0001) on P6₃/mmc CuAlO₂(10-10)", "family": "metals on semiconductors and insulators", "design": {"substrate": "CuAlO2 P6_3/mmc", "film": "Hf2S", "fit": 1}, "method": "One abrupt interface between two stoichiometric slabs in vacuum, at 0 K, with the film strained to the substrate. Indices are on the axes of each space group's standard setting. Each crystal was relaxed beforehand in r²SCAN+rVV10 in VASP. The learned potential PET-MAD ranked its faces and endings, and with D3 chose the arrangement, and but for magnetic metals and some other magnets set the film's thinning and inner displacements and each slab's far face, which DFT holds as they are. r²SCAN+rVV10 in our DFT code (PAW, 480 eV, dipole correction) relaxed up to 6 Å on each side of the interface, and the same atoms of each slab alone, for up to three pairs of endings. The values are those of the pair with the highest work of separation less the cost of its two cuts, which is the potential's less what the bare slabs gain in DFT. Band edges are those of the unstrained bulk crystals in HSE06, plus any spin–orbit shift from r²SCAN in VASP, lined up by the atoms' potentials in each slab's middle, and followed to the interface along any field there.", "check_against_measurements": {"summary": "The barriers were compared with published measurements on 249 pairs, whatever face was measured and with a pair's two barriers related by its measured gap, and were 0.45 eV off for electrons and 0.53 for holes (root mean square), with the largest misses on wide gaps. Their differences between two substrates under one metal beat predicting none, though for electrons only narrowly without the gaps of over 5 eV, but those between two metals on one substrate didn't: they were 0.44 eV off against 0.38, though 70% of those measured at 0.2 eV or more had the right sign. The works were compared with those of 62 pairs, mostly from liquid drops on ceramics or glass and then raised by 28% (the median by which the solid metals' calculated surface energies exceed their liquids' measured surface tensions), and were 0.76 J/m² too high on average, most of all on nitrides, SiC and diamond, and their differences were worse than predicting none (1.04 against 0.54 J/m²). The dipole is unchecked. Where two metals' barriers were calculated to differ by 0.65 eV or more, the measured difference was typically a third of that, so a ranking of metals is the calculation's, and may not hold in real contacts. The 25 electron barriers that were calculated at 0.6 eV or less, with 1.5 eV or more for holes, were 0.5 eV too low on average. About a fifth of the library was added after this comparison: most of its magnets, ordered alloys and semimetals, every crystal of over 24 atoms, and those with Pr, Nd or a noble gas. Eleven electron barriers with those metals, seven of them Cr's, were then 0.77 eV off, or 0.43 without Cr on BN, which was 2.2 eV too low. Three more were stopped unfinished.", "properties": {"electron barrier": {"bar": "missed, with an error in a change of substrate of 0.63 eV, against a bar of 0.40 and 1.31 for predicting no change", "least_change_taken_as_resolved": "0.65 eV"}, "hole barrier": {"bar": "missed, with an error in a change of substrate of 0.80 eV, against a bar of 0.40 and 1.71 for predicting no change", "least_change_taken_as_resolved": "0.8 eV"}}, "failed": {"a barrier's change between two metals on one substrate": "an error of 0.44 eV, against a bar of 0.40 and 0.38 for predicting no change", "work of separation": "an error in a change of 1.04 J/m², against a bar of 0.45 and 0.54 for predicting no change"}}, "known_limit": "Against measurements of liquid metals on crystals with a gap, this method's works of separation did worse than predicting no change. They are those of ideal, clean faces, and can be many times the measured ones, above all on diamond, SiC and nitrides.", "warnings": ["Nothing tests how far the two crystals would react in time, or whether this interface could be grown. Other faces, endings or oxygen contents can give very different values."], "caution": "Some of these results are doubtful; see the notes after them.", "substrate": {"formula": "CuAlO2", "space_group": "P6_3/mmc", "lattice_lengths_A": [2.834, 2.834, 11.297], "face": "(10-10)", "cells_in_the_ending": 1, "outer_planes_before_relaxing": "CuO₂, Al₂ at 0.8 Å, CuO₂ at 1.6 Å, CuO₂ at 2.5 Å", "on_the_relaxed_bare_face": "each element's outermost atom lies at a depth of 0.0 Å for Cu, 0.0 Å for O and 0.8 Å for Al", "hse06_gap_eV": 3.5, "r2scan_rvv10_gap_without_spin_orbit_coupling_eV": 2.26, "spin_orbit_coupling_included": true, "bare_ionisation_energy_eV": 6.17, "bare_electron_affinity_eV": 2.67}, "film": {"formula": "Hf2S", "space_group": "P6_3/mmc", "lattice_lengths_A": [3.366, 3.366, 11.71], "face": "(0001)", "cells_in_the_ending": 1, "outer_planes_before_relaxing": "Hf, Hf at 2.3 Å", "on_the_relaxed_bare_face": "each element's outermost atom lies at a depth of 0.0 Å for Hf and 4.2 Å for S", "note": "The lattice lengths are the unstrained crystal's, and the bare levels the strained film's.", "bare_work_function_eV": 4.63}, "fit": "7 cells of Hf₂S(0001) on 2 of CuAlO₂(10-10), with [1-100] along [1-210], in 64.0 Å² and 170 atoms; the film is strained by −2.8% and −4.1% in the plane and +2.1% along its normal", "values": {"electron_barrier_eV": 1.22, "hole_barrier_eV": 2.28, "work_of_separation_J_per_m2": 3.32, "shortest_distance_across_A": 2.1, "interface_dipole_eV": 0.74}, "standard_errors": {}, "definitions": {"electron_barrier_eV": "The substrate's conduction edge less the Fermi level.", "hole_barrier_eV": "The Fermi level less the substrate's valence edge.", "work_of_separation_J_per_m2": "The energy to part the interface into two relaxed slabs, with the film still strained.", "shortest_distance_across_A": "The shortest distance between an atom of the substrate and one of the film.", "interface_dipole_eV": "How far joining raises the film's levels against the substrate's, from where a common vacuum level puts them."}, "search": ["the learned potential PET-MAD, with D3's dispersion, relaxed 32 placings of 2 pairs of endings, and has a work of separation of 3.40 J/m² for this one", "CuAlO₂ ends, before relaxing and in one cell of its face, in CuO₂, Al₂ at 0.8 Å, CuO₂ at 1.6 Å, CuO₂ at 2.5 Å", "Hf₂S ends, before relaxing and in one cell of its face, in Hf, Hf at 2.3 Å"], "other_endings": [], "bonding": "shortest distance across 2.10 Å (Hf–O, the film's atom first); contacts within 1.17 times their covalent radii and 0.7 Å of both atoms' shortest: Hf–O 18.7 per nm² at 2.10–2.24 Å, Hf–Cu 10.9 per nm² at 2.63–2.84 Å", "structure": {"cell_A": [[-5.667, 0.0, 0.0], [-2.834, -11.297, 0.0], [0.0, 0.0, 44.8]], "symbols": "Cu O O Al Al Cu O O Cu O O Al Al Cu O O Cu O O Al Al Cu O O Cu O O Al Al Cu O O Cu O O Al Al Cu O O Cu O O Al Al Cu O O Cu O O Al Al Cu O O Cu O O Al Al Cu O O Cu O O Al Al Cu O O Cu O O Al Al Cu O O Cu O O Al Al Cu O O Cu O O Al Al Cu O O Cu O O Al Al Cu O O Cu O O Al Al Cu O O Cu O O Al Al Cu O O Cu O O Al Al Cu O O S Hf Hf S Hf Hf S Hf Hf S Hf Hf S Hf Hf S Hf Hf S Hf Hf S Hf Hf S Hf Hf S Hf Hf S Hf Hf S Hf Hf S Hf Hf S Hf Hf", "substrate_atoms": 128, "positions_from_the_learned_potential_A": [[-5.67, -8.48, 6.98], [-5.67, -10.34, 7.01], [-5.67, -6.62, 7.01], [-4.25, -11.09, 7.83], [-4.25, -5.86, 7.83], [-2.84, -2.83, 8.64], [-2.83, -0.95, 8.54], [-2.84, -4.7, 8.54], [-4.25, -8.48, 9.52], [-4.25, -10.33, 9.52], [-4.25, -6.62, 9.52], [-2.83, -0.02, 10.28], [-5.67, -5.63, 10.28], [-4.25, -2.83, 11.08], [-4.25, -0.98, 11.09], [-4.25, -4.67, 11.09], [-5.67, -8.47, 11.92], [-5.67, -10.34, 11.92], [-5.67, -6.61, 11.92], [-1.42, 0.0, 12.74], [-4.25, -5.65, 12.74], [-2.83, -2.82, 13.56], [-2.83, -0.96, 13.56], [-2.83, -4.69, 13.56], [-4.25, -8.47, 14.37], [-4.25, -10.33, 14.37], [-4.25, -6.61, 14.37], [-2.83, 0.0, 15.19], [-5.67, -5.65, 15.19], [-4.25, -2.82, 16.01], [-4.25, -0.96, 16.01], [-4.25, -4.69, 16.01], [-5.67, -8.47, 16.83], [-5.67, -10.33, 16.83], [-5.67, -6.61, 16.83], [-1.42, 0.0, 17.65], [-4.25, -5.65, 17.65], [-2.83, -2.82, 18.46], [-2.83, -0.96, 18.46], [-2.83, -4.69, 18.46], [-4.25, -8.47, 19.28], [-4.25, -10.33, 19.28], [-4.25, -6.61, 19.28], [-2.83, 0.0, 20.1], [-5.67, -5.65, 20.1], [-4.25, -2.83, 20.9], [-4.24, -0.96, 20.93], [-4.25, -4.69, 20.93], [-5.7, -8.47, 21.74], [-5.66, -10.33, 21.79], [-5.67, -6.61, 21.78], [-4.23, -11.26, 22.57], [-4.25, -5.64, 22.58], [-2.83, -2.84, 23.43], [-2.85, -0.98, 23.42], [-2.83, -4.68, 23.34], [-5.21, -8.38, 25.8], [-4.25, -10.38, 24.31], [-4.34, -6.39, 24.39], [-5.66, -11.26, 24.91], [-5.75, -5.39, 24.95], [-5.62, -2.16, 25.79], [-2.64, -10.07, 26.63], [-5.37, -5.38, 26.7], [-2.83, -8.48, 6.98], [-2.83, -10.34, 7.01], [-2.84, -6.62, 7.01], [-7.08, -11.09, 7.83], [-7.09, -5.86, 7.83], [-5.67, -2.83, 8.64], [-5.67, -0.95, 8.54], [-5.67, -4.7, 8.54], [-7.08, -8.48, 9.52], [-7.08, -10.33, 9.52], [-7.08, -6.62, 9.52], [-5.67, -0.02, 10.28], [-2.83, -5.63, 10.28], [-1.42, -2.83, 11.08], [-1.42, -0.98, 11.09], [-1.42, -4.67, 11.09], [-2.83, -8.47, 11.92], [-2.83, -10.34, 11.92], [-2.83, -6.61, 11.92], [-4.25, 0.0, 12.74], [-7.08, -5.65, 12.74], [-5.67, -2.82, 13.56], [-5.67, -0.96, 13.56], [-5.67, -4.69, 13.56], [-7.08, -8.47, 14.37], [-7.08, -10.33, 14.37], [-7.08, -6.61, 14.37], [-5.67, 0.0, 15.19], [-2.83, -5.65, 15.19], [-1.42, -2.82, 16.01], [-1.42, -0.96, 16.01], [-1.42, -4.69, 16.01], [-2.83, -8.47, 16.83], [-2.83, -10.33, 16.83], [-2.83, -6.61, 16.83], [-4.25, 0.0, 17.65], [-7.08, -5.65, 17.65], [-5.67, -2.82, 18.46], [-5.67, -0.96, 18.46], [-5.67, -4.69, 18.46], [-7.08, -8.47, 19.28], [-7.08, -10.33, 19.28], [-7.08, -6.61, 19.28], [-5.67, 0.0, 20.1], [-2.83, -5.65, 20.1], [-1.42, -2.82, 20.9], [-1.42, -0.95, 20.95], [-1.42, -4.68, 20.91], [-2.8, -8.46, 21.71], [-2.82, -10.31, 21.76], [-2.84, -6.62, 21.78], [-4.25, -0.01, 22.53], [-1.43, -5.62, 22.52], [-5.7, -2.75, 23.35], [-5.65, -0.9, 23.37], [-5.69, -4.6, 23.3], [-7.02, -8.43, 24.12], [-7.04, -10.32, 24.25], [-7.04, -6.56, 24.23], [-2.81, -11.07, 25.08], [-2.81, -5.81, 25.08], [-2.06, -3.57, 25.77], [-2.67, -0.23, 26.64], [-2.63, -6.82, 26.65], [-5.47, -1.99, 37.82], [-1.67, -1.99, 36.22], [-6.37, -3.6, 33.79], [-5.41, -1.99, 31.98], [-6.35, -3.58, 30.16], [-1.7, -1.89, 27.75], [-2.63, -3.6, 37.82], [-4.51, -3.6, 36.22], [-3.54, -5.21, 33.79], [-2.57, -3.59, 31.97], [-3.54, -5.2, 30.19], [-4.45, -3.66, 27.69], [-2.63, -6.83, 37.82], [-4.51, -6.83, 36.22], [-3.54, -8.44, 33.79], [-2.58, -6.82, 31.99], [-3.51, -8.45, 30.21], [-4.45, -6.86, 27.89], [-5.47, -5.22, 37.82], [-1.67, -5.21, 36.22], [-6.37, -6.83, 33.79], [-5.42, -5.21, 31.98], [-6.39, -6.84, 30.19], [-1.63, -5.23, 27.81], [-2.63, -10.06, 37.82], [-4.51, -10.05, 36.22], [-0.71, -0.37, 33.79], [-2.58, -10.06, 31.99], [-0.73, -0.37, 30.2], [-4.48, -10.02, 27.86], [-5.47, -8.44, 37.82], [-7.34, -8.44, 36.22], [-6.37, -10.05, 33.79], [-5.42, -8.44, 31.98], [-6.39, -10.05, 30.18], [-7.36, -8.45, 27.69], [-2.63, -0.38, 37.82], [-4.51, -0.37, 36.22], [-3.54, -1.98, 33.79], [-2.6, -0.38, 31.98], [-3.54, -2.0, 30.16], [-4.53, -0.39, 27.82]], "relaxed_positions_A": [[-5.67, -8.48, 6.98], [-5.67, -10.34, 7.01], [-5.67, -6.62, 7.01], [-4.25, -11.09, 7.83], [-4.25, -5.86, 7.83], [-2.84, -2.83, 8.64], [-2.83, -0.95, 8.54], [-2.84, -4.7, 8.54], [-4.25, -8.48, 9.52], [-4.25, -10.33, 9.52], [-4.25, -6.62, 9.52], [-2.83, -0.02, 10.28], [-5.67, -5.63, 10.28], [-4.25, -2.83, 11.08], [-4.25, -0.98, 11.09], [-4.25, -4.67, 11.09], [-5.67, -8.47, 11.92], [-5.67, -10.34, 11.92], [-5.67, -6.61, 11.92], [-1.42, 0.0, 12.74], [-4.25, -5.65, 12.74], [-2.83, -2.82, 13.56], [-2.83, -0.96, 13.56], [-2.83, -4.69, 13.56], [-4.25, -8.47, 14.37], [-4.25, -10.33, 14.37], [-4.25, -6.61, 14.37], [-2.83, 0.0, 15.19], [-5.67, -5.65, 15.19], [-4.25, -2.82, 16.01], [-4.25, -0.96, 16.01], [-4.25, -4.69, 16.01], [-5.67, -8.47, 16.83], [-5.67, -10.33, 16.83], [-5.67, -6.61, 16.83], [-1.42, 0.0, 17.65], [-4.25, -5.65, 17.65], [-2.83, -2.82, 18.46], [-2.83, -0.96, 18.46], [-2.83, -4.69, 18.46], [-4.25, -8.47, 19.28], [-4.25, -10.33, 19.28], [-4.25, -6.61, 19.28], [-2.83, 0.0, 20.1], [-5.67, -5.65, 20.1], [-4.25, -2.83, 20.92], [-4.25, -0.96, 20.91], [-4.25, -4.69, 20.91], [-5.69, -8.47, 21.73], [-5.66, -10.33, 21.76], [-5.67, -6.61, 21.76], [-4.24, -11.28, 22.58], [-4.26, -5.64, 22.59], [-2.86, -2.85, 23.43], [-2.85, -0.99, 23.38], [-2.83, -4.68, 23.32], [-5.14, -8.36, 25.76], [-4.28, -10.41, 24.31], [-4.33, -6.39, 24.39], [-5.69, -11.32, 24.91], [-5.76, -5.37, 24.95], [-5.48, -2.11, 25.77], [-2.65, -10.04, 26.62], [-5.32, -5.37, 26.68], [-2.83, -8.48, 6.98], [-2.83, -10.34, 7.01], [-2.84, -6.62, 7.01], [-7.08, -11.09, 7.83], [-7.09, -5.86, 7.83], [-5.67, -2.83, 8.64], [-5.67, -0.95, 8.54], [-5.67, -4.7, 8.54], [-7.08, -8.48, 9.52], [-7.08, -10.33, 9.52], [-7.08, -6.62, 9.52], [-5.67, -0.02, 10.28], [-2.83, -5.63, 10.28], [-1.42, -2.83, 11.08], [-1.42, -0.98, 11.09], [-1.42, -4.67, 11.09], [-2.83, -8.47, 11.92], [-2.83, -10.34, 11.92], [-2.83, -6.61, 11.92], [-4.25, 0.0, 12.74], [-7.08, -5.65, 12.74], [-5.67, -2.82, 13.56], [-5.67, -0.96, 13.56], [-5.67, -4.69, 13.56], [-7.08, -8.47, 14.37], [-7.08, -10.33, 14.37], [-7.08, -6.61, 14.37], [-5.67, 0.0, 15.19], [-2.83, -5.65, 15.19], [-1.42, -2.82, 16.01], [-1.42, -0.96, 16.01], [-1.42, -4.69, 16.01], [-2.83, -8.47, 16.83], [-2.83, -10.33, 16.83], [-2.83, -6.61, 16.83], [-4.25, 0.0, 17.65], [-7.08, -5.65, 17.65], [-5.67, -2.82, 18.46], [-5.67, -0.96, 18.46], [-5.67, -4.69, 18.46], [-7.08, -8.47, 19.28], [-7.08, -10.33, 19.28], [-7.08, -6.61, 19.28], [-5.67, 0.0, 20.1], [-2.83, -5.65, 20.1], [-1.42, -2.82, 20.91], [-1.42, -0.95, 20.93], [-1.42, -4.68, 20.89], [-2.81, -8.46, 21.71], [-2.83, -10.31, 21.74], [-2.85, -6.62, 21.76], [-4.26, -0.01, 22.53], [-1.43, -5.62, 22.53], [-5.73, -2.76, 23.38], [-5.66, -0.92, 23.34], [-5.69, -4.61, 23.28], [-6.97, -8.43, 24.14], [-7.04, -10.31, 24.2], [-7.05, -6.56, 24.2], [-2.79, -11.05, 25.07], [-2.79, -5.77, 25.07], [-1.91, -3.55, 25.72], [-2.57, -0.21, 26.63], [-2.64, -6.8, 26.64], [-5.44, -1.98, 37.82], [-1.65, -1.98, 36.23], [-6.35, -3.59, 33.8], [-5.39, -1.98, 31.98], [-6.34, -3.59, 30.17], [-1.66, -1.91, 27.76], [-2.61, -3.6, 37.82], [-4.48, -3.59, 36.23], [-3.52, -5.2, 33.8], [-2.56, -3.58, 31.98], [-3.51, -5.19, 30.2], [-4.48, -3.64, 27.71], [-2.61, -6.82, 37.82], [-4.48, -6.82, 36.23], [-3.52, -8.43, 33.8], [-2.56, -6.81, 32.0], [-3.48, -8.43, 30.23], [-4.43, -6.84, 27.89], [-5.44, -5.21, 37.82], [-1.65, -5.21, 36.23], [-6.35, -6.82, 33.8], [-5.4, -5.2, 31.98], [-6.37, -6.83, 30.19], [-1.61, -5.22, 27.77], [-2.61, -10.05, 37.82], [-4.48, -10.05, 36.23], [-0.68, -0.36, 33.8], [-2.56, -10.05, 32.0], [-0.68, -0.37, 30.2], [-4.46, -10.01, 27.86], [-5.44, -8.44, 37.82], [-7.32, -8.43, 36.23], [-6.35, -10.05, 33.8], [-5.4, -8.43, 31.98], [-6.37, -10.04, 30.18], [-7.34, -8.43, 27.7], [-2.61, -0.37, 37.82], [-4.48, -0.36, 36.23], [-3.52, -1.98, 33.8], [-2.57, -0.36, 31.98], [-3.53, -1.97, 30.17], [-4.47, -0.35, 27.76]], "largest_force_eV_per_A": 0.058}, "notes_on_the_results": {"warnings": ["The joined cell has rearranged, moving an atom of O in CuAlO₂ by 2.7 Å, and another search could end elsewhere.", "The crystals have begun to react or mix, and the values include that. These atoms have lost at least half of their shortest bonds to their own crystal, and are bonded to the other: 3 Cu of CuAlO₂ (from O to Hf), 3 O of CuAlO₂ (from Al to Hf) and 1 O of CuAlO₂ (from Cu to Hf)."]}, "run_times": ["structure search with the learned potential PET-MAD and D3 (170 atoms): 461 s on 16 vCPUs (AMD EPYC).", "r²SCAN+rVV10 potentials and edges of a bulk crystal in our DFT code (8 atoms): 6 s on 16 vCPUs (Intel Xeon).", "HSE06 band edges of a bulk crystal in our DFT code (8 atoms): 10 s on 16 vCPUs (Intel Xeon).", "r²SCAN+rVV10 relaxation of a slab in our DFT code, 3 runs (42 to 170 atoms): 47 to 1,194 s each on 16 vCPUs (AMD EPYC, Intel Xeon).", "r²SCAN+rVV10 single point of a slab in our DFT code, 3 runs (42 to 170 atoms): 121 to 574 s each on 16 vCPUs (AMD EPYC, Intel Xeon)."]}